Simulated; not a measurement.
{"formula": "HfMoAs4", "space_group": "Cm", "property": "Bader charges", "method": {"name": "r²SCAN, with Bader's analysis of the density", "program": "our DFT code", "known_error": "In our tests on over 100 crystals, our DFT code's and VASP's mean charges of an element differed by 0.01 e in the median, and by about 0.3 e at most, in perchlorates, where our DFT code's match a calculation with all the electrons."}, "notes": ["Sites are numbered by element in the order of the structure's list, and are given only where an element's atoms differ by 0.05 e or more.", "A Bader charge is not an oxidation state: in a salt it's usually smaller, and in an alloy it also counts how the atoms share the space.", "Our own script averages the atoms' charges, and gives any maximum of the density on a bond between two like atoms of a non-metal or metalloid to those atoms.", "Electrons between the atoms, as in an electride, count as an atom's unless the density has a maximum there.", "The values leave out spin–orbit coupling."], "caution": "The crystal's structure or ground state is in some doubt; see the notes after the results.", "structure": {"cell": {"a": 9.368, "b": 3.405, "c": 7.903, "beta": 119.11}, "sites": [["Hf", "2a", 0, 0, 0], ["Mo", "2a", 0.3138, 0, 0.3946], ["As", "2a", 0.0083, 0, 0.6559], ["As", "2a", 0.2894, 0, 0.7102], ["As", "2a", 0.5651, 0, 0.3084], ["As", "2a", 0.7617, 0, 0.11]], "relaxed_in": "r²SCAN", "starting_structure": "a guess, made by putting other elements into another crystal's structure, and relaxing or resizing it with learned potentials"}, "values": {"mean_charges_e": {"Hf": 1.67, "Mo": 0.81, "As": -0.62}, "charges_of_unlike_sites_e": {"As1": -0.4, "As2": -0.53, "As3": -0.67, "As4": -0.89}, "mean_basin_volumes_Å3": {"Hf": 13.3, "Mo": 14.4, "As": 20.6}}, "ground_state": {"method": "r²SCAN", "program": "our DFT code", "energy_above_hull_meV_per_atom": 33, "magnetic_order": "none"}, "notes_on_the_results": {"notes": ["The remaining notes are on the crystal's structure and ground state.", "The ground state's bands, in r²SCAN, touch or overlap only slightly, and that functional can close a real gap."]}, "run_times": {"this_property": ["Our DFT code, r²SCAN single point with Bader charges (6 atoms, 384 k-points): 40 s on 4 vCPUs (AMD EPYC)."]}}